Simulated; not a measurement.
{"formula": "Fr4TiSe4", "space_group": "I-42m", "property": "orbital make-up of the electronic states", "method": {"name": "r²SCAN+rVV10, with Löwdin's projections of the states", "program": "our DFT code", "known_error": "In our tests on 61 crystals, our DFT code and VASP agreed within 0.05 eV on a centre and 1 point on a share nine times in ten, but another choice of orbitals often changes a share by 10 to 60% of itself, and typically moves a centre by 0.1 eV, or by 0.3 for an early metal's d and 0.7 for a metal's p."}, "notes": ["Our DFT code projects the states on free atoms' orbitals, made orthogonal by Löwdin's method, and our own script averages over energy, so counts and shares are approximate.", "A shell's centre is the mean energy of the middle 80% of its filled states, over all its element's atoms, and its marks are the means around their 10% and 90% points. Its count includes its share of the bonds, so a formally empty shell has one too.", "Energies are from the valence-band top, and states are counted down to −17 eV. A shell may have gaps between its marks, so its centre is a mean and needn't be a level. Weight in a distant band can pull a mark far out, and the centre too.", "The shares of the highest filled and the lowest empty state are means over any states that are degenerate with them. Those within 0.3 eV can differ, since a flatter band nearby can outweigh that state.", "The rest of the states lies in shells that aren't named, such as most elements' outer s, or in no orbital, as between the atoms. Most metals' empty p shells aren't projected on, so their neighbours' counts and shares take in part of that weight.", "These states are calculated without spin–orbit coupling, which would split Se 4p.", "The remaining notes are on the crystal's structure and ground state.", "Nearly all the compounds of Fr from which the hull is built are copies of like elements' compounds, so a missing competing phase is likelier than usual.", "The gap in r²SCAN+rVV10 is typically 20 to 30% too narrow, by our tests.", "With spin–orbit coupling a gap in r²SCAN+rVV10 is usually too narrow, so it needn't be nearer the real one than the gap without."], "values": {"filled_shells": {"Ti 3d": {"electrons_per_atom": 2.7, "centre_eV": -1.41, "lower_mark_eV": null, "upper_mark_eV": -1.0}, "Se 4p": {"electrons_per_atom": 5.0, "centre_eV": -1.06, "lower_mark_eV": -1.9, "upper_mark_eV": -0.2}}, "shares_within_0.3_eV_of_the_valence_band_top_percent": {"Se 4p": 95, "the rest": 5}, "shares_within_0.3_eV_of_the_conduction_band_bottom_percent": {"Ti 3d": 70, "Se 4p": 17, "the rest": 13}, "shares_of_the_highest_filled_state_percent": {"Se 4p": 96, "the rest": 4}, "shares_of_the_lowest_empty_state_percent": {"Ti 3d": 68, "Se 4p": 11, "the rest": 21}}, "structure": {"cell": {"a": 7.26, "c": 14.431}, "sites": [["Fr", "8i", 0.1948, 0.1948, 0.3547], ["Ti", "2a", 0, 0, 0], ["Se", "8i", 0.1899, 0.1899, 0.0974]], "relaxed_in": "r²SCAN+rVV10", "starting_structure": "a guess, made by putting other elements into another crystal's structure, with its cell estimated from like compounds, by learned potentials and a fit to DFT's volumes"}, "ground_state": {"method": "r²SCAN+rVV10", "program": "our DFT code", "energy_above_hull_meV_per_atom": 0, "magnetic_order": "none"}, "notes_on_the_results": {"notes": ["Part of Ti 3d lies far down, among the s bands, which pull its lower mark down to −4.7 eV, so that isn't given as a value."]}, "run_times": {"this_property": ["Our DFT code, r²SCAN+rVV10 single point with density of states (9 atoms, 4×4×4 k-mesh, 9×9×9 k-mesh for the density of states): 92 s on 16 vCPUs (Intel Xeon)."]}}